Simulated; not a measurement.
{"material": "Ima2 Sr₂In₂O₅(100) on I-4 ZnAl₂Te₄(100)", "family": "junctions of semiconductors and insulators", "design": {"substrate": "ZnAl2Te4", "film": "Sr2In2O5", "fit": 1}, "method": "One abrupt interface between two stoichiometric slabs in vacuum, at 0 K, with the film strained to the substrate. Indices are on the axes of each space group's standard setting. Each crystal was relaxed beforehand in r²SCAN+rVV10 in VASP. The learned potential PET-MAD ranked its faces and endings, and with D3 chose the arrangement, and but for magnetic metals and some other magnets set the film's thinning and inner displacements and each slab's far face, which DFT holds as they are. r²SCAN+rVV10 in our DFT code (PAW, 480 eV, dipole correction) relaxed up to 6 Å on each side of the interface, and the same atoms of each slab alone, for up to three pairs of endings. The values are those of the pair with the highest work of separation less the cost of its two cuts, which is the potential's less what the bare slabs gain in DFT. Band edges are those of the unstrained bulk crystals in HSE06, plus any spin–orbit shift from r²SCAN in VASP, lined up by the atoms' potentials in each slab's middle, and followed to the interface along any field there.", "check_against_measurements": {"summary": "The valence offsets were compared with published measurements on 103 pairs, whatever face was measured, and the conduction offsets on 40, many of them derived from measured gaps. They were 0.91 and 0.93 eV off (root mean square). Half of the valence offsets were within 0.38 eV, but 19 missed by over 1 eV, and the worst by 3.9 eV. Sorted afterwards, those with a face that is said to be made neutral by a partly filled plane, or with a warning of a field, did no better than predicting no change, and those with a gap of over 6 eV were about 1.2 eV off. The work and the dipole are unchecked. About a fifth of the library was added after this comparison: most of its magnets, ordered alloys and semimetals, every crystal of over 24 atoms, and those with Pr, Nd or a noble gas.", "properties": {"valence offset": {"bar": "missed, with a mean error in a change of 0.92 eV, against a bar of 0.35 and 1.76 for predicting no change", "least_change_taken_as_resolved": "0.95 eV"}, "conduction offset": {"bar": "missed, with a mean error in a change of 0.70 eV, against a bar of 0.35 and 1.42 for predicting no change", "least_change_taken_as_resolved": "0.95 eV"}}}, "known_limit": "Our DFT code often warns that a k-mesh, which is shifted off Γ, lacks the crystal's symmetry. For 107 bulk crystals with that warning, the HSE06 gaps were within 0.1 eV of VASP's. Its effect on the slabs is untested.", "warnings": ["Nothing tests how far the two crystals would react in time, or whether this interface could be grown. Other faces, endings or oxygen contents can give very different values."], "caution": "Some of these results are doubtful; see the notes after them.", "substrate": {"formula": "ZnAl2Te4", "space_group": "I-4", "lattice_lengths_A": [6.006, 6.006, 11.836], "face": "(100)", "cells_in_the_ending": 1, "outer_planes_before_relaxing": "Te₂, ZnAl₂ at 1.6 Å (the cut goes through a plane of Te₄, and leaves it partly filled, with Te₂)", "on_the_relaxed_bare_face": "each element's outermost atom lies at a depth of 0.0 Å for Te, 1.5 Å for Al and 2.0 Å for Zn", "hse06_gap_eV": 2.2, "r2scan_rvv10_gap_without_spin_orbit_coupling_eV": 2.06, "spin_orbit_coupling_included": true, "bare_ionisation_energy_eV": 6.1, "bare_electron_affinity_eV": 3.9}, "film": {"formula": "Sr2In2O5", "space_group": "Ima2", "lattice_lengths_A": [15.853, 6.059, 5.819], "face": "(100)", "cells_in_the_ending": 1, "outer_planes_before_relaxing": "InO, O₂ at 1.8 Å, Sr₂ at 2.3 Å (the cut goes through a plane of In₂O₂, and leaves it partly filled, with InO)", "on_the_relaxed_bare_face": "each element's outermost atom lies at a depth of 0.0 Å for O, 0.9 Å for In and 2.7 Å for Sr", "note": "The lattice lengths are the unstrained crystal's, and the bare levels the strained film's.", "hse06_gap_eV": 2.3, "r2scan_rvv10_gap_without_spin_orbit_coupling_eV": 1.4, "spin_orbit_coupling_included": true, "bare_ionisation_energy_eV": 6.29, "bare_electron_affinity_eV": 3.99}, "fit": "2 cells of Sr₂In₂O₅(100) on 1 of ZnAl₂Te₄(100), with [010] along [010], in 71.1 Å² and 150 atoms; the film is strained by +1.7% and −0.9% in the plane and −0.1% along its normal", "values": {"valence_offset_eV": -0.68, "conduction_offset_eV": -0.58, "work_of_separation_J_per_m2": 1.54, "shortest_distance_across_A": 1.71, "interface_dipole_eV": -0.49, "alignment": "staggered (type II), with the lower conduction edge in Sr₂In₂O₅ and the higher valence edge in ZnAl₂Te₄"}, "standard_errors": {"valence_offset_eV": 0.08, "conduction_offset_eV": 0.08, "interface_dipole_eV": 0.08}, "definitions": {"valence_offset_eV": "The film's valence edge less the substrate's.", "conduction_offset_eV": "The film's conduction edge less the substrate's.", "work_of_separation_J_per_m2": "The energy to part the interface into two relaxed slabs, with the film still strained.", "shortest_distance_across_A": "The shortest distance between an atom of the substrate and one of the film.", "interface_dipole_eV": "How far joining raises the film's levels against the substrate's, from where a common vacuum level puts them.", "standard_errors": "Rough allowances for tied endings, a field in a slab, charge in r²SCAN's bands or a semimetal's gap on the k-mesh. They aren't statistical, and leave out the method's own error."}, "search": ["the learned potential PET-MAD, with D3's dispersion, relaxed 32 placings, and has a work of separation of 1.46 J/m² for this one", "ZnAl₂Te₄ ends, before relaxing and in one cell of its face, in Te₂, ZnAl₂ at 1.6 Å (the cut goes through a plane of Te₄, and leaves it partly filled, with Te₂)", "Sr₂In₂O₅ ends, before relaxing and in one cell of its face, in InO, O₂ at 1.8 Å, Sr₂ at 2.3 Å (the cut goes through a plane of In₂O₂, and leaves it partly filled, with InO)"], "other_endings": [], "bonding": "shortest distance across 1.71 Å (O–Al, the film's atom first); contacts within 1.17 times their covalent radii and 0.7 Å of both atoms' shortest: O–Al 1.4 per nm² at 1.71 Å, O–Zn 1.4 per nm² at 1.93 Å, In–Te 1.4 per nm² at 2.79 Å, Sr–Te 2.8 per nm² at 3.46–3.49 Å", "structure": {"cell_A": [[6.006, 0.0, 0.0], [0.0, 11.836, 0.0], [0.0, 0.0, 56.0]], "symbols": "Te Te Zn Al Al Te Te Te Te Zn Al Al Te Te Te Te Zn Al Al Te Te Te Te Zn Al Al Te Te Te Te Zn Al Al Te Te Te Te Zn Al Al Te Te In O O O Sr Sr O O In In O O Sr Sr O O In In O O O O Sr Sr O O In In O O Sr Sr O O In In O O O O Sr Sr O O In In O O Sr Sr O O In O In O O O Sr Sr O O In In O O Sr Sr O O In In O O O O Sr Sr O O In In O O Sr Sr O O In In O O O O Sr Sr O O In In O O Sr Sr O O In O", "substrate_atoms": 42, "positions_from_the_learned_potential_A": [[4.56, 7.34, 6.59], [1.44, 10.41, 6.67], [3.4, 6.43, 8.62], [2.59, 11.36, 8.69], [5.97, 8.82, 8.09], [1.43, 1.6, 9.69], [4.59, 4.35, 9.72], [4.51, 10.21, 9.92], [1.48, 7.56, 9.93], [6.0, 0.03, 11.33], [0.01, 5.9, 11.32], [3.02, 2.97, 11.33], [4.44, 7.49, 12.73], [1.59, 10.27, 12.75], [1.41, 4.35, 12.89], [4.57, 1.57, 12.91], [3.0, 5.92, 14.32], [3.0, 0.0, 14.32], [0.0, 8.88, 14.32], [1.43, 1.57, 15.74], [4.59, 4.35, 15.76], [4.42, 10.27, 15.89], [1.57, 7.49, 15.91], [0.0, 0.0, 17.33], [0.0, 5.92, 17.33], [3.0, 2.96, 17.33], [4.44, 7.49, 18.74], [1.59, 10.27, 18.76], [1.41, 4.35, 18.9], [4.57, 1.57, 18.92], [2.96, 5.97, 20.3], [3.04, 11.8, 20.31], [0.02, 8.86, 20.35], [1.45, 1.52, 21.64], [4.56, 4.52, 21.77], [4.44, 10.24, 21.95], [1.58, 7.52, 21.95], [0.13, 11.78, 23.27], [5.93, 6.07, 23.45], [2.93, 3.07, 23.18], [1.13, 4.1, 24.71], [4.52, 1.6, 24.68], [0.42, 8.76, 49.08], [2.29, 8.83, 49.41], [5.46, 8.49, 47.39], [3.49, 11.41, 47.2], [5.77, 5.89, 46.74], [3.08, 8.99, 47.02], [1.5, 7.33, 45.39], [1.39, 10.28, 45.39], [5.98, 8.77, 45.06], [2.98, 11.73, 45.19], [4.51, 7.27, 44.85], [4.53, 10.24, 44.77], [0.15, 5.9, 43.44], [2.88, 8.84, 43.44], [0.48, 8.49, 42.94], [2.55, 11.46, 42.94], [3.39, 6.05, 41.17], [5.65, 9.02, 41.17], [3.72, 8.15, 41.17], [5.32, 11.11, 41.17], [2.55, 11.47, 39.4], [0.48, 8.5, 39.4], [2.88, 8.83, 38.91], [0.15, 5.89, 38.91], [4.54, 10.24, 37.47], [4.48, 7.29, 37.48], [3.01, 11.71, 37.21], [0.01, 8.75, 37.21], [1.47, 10.26, 36.95], [1.54, 7.29, 36.95], [3.16, 8.86, 35.52], [5.88, 5.88, 35.52], [3.49, 11.45, 35.02], [5.55, 8.5, 35.02], [0.39, 9.01, 33.25], [2.65, 6.06, 33.25], [0.72, 11.11, 33.25], [2.32, 8.15, 33.25], [5.55, 8.51, 31.48], [3.49, 11.46, 31.48], [5.89, 5.96, 30.99], [3.17, 8.88, 30.93], [1.58, 7.28, 29.59], [1.46, 10.29, 29.4], [0.06, 8.76, 29.28], [2.96, 11.78, 29.16], [4.59, 7.27, 29.13], [4.51, 10.26, 29.09], [0.23, 5.94, 27.49], [2.97, 8.29, 27.49], [0.52, 8.49, 27.05], [4.03, 9.96, 26.01], [5.77, 9.0, 25.22], [5.29, 7.17, 24.58], [0.42, 2.84, 49.08], [2.29, 2.91, 49.41], [5.46, 2.57, 47.39], [3.49, 5.49, 47.2], [5.77, 11.81, 46.74], [3.08, 3.07, 47.02], [1.5, 1.41, 45.39], [1.39, 4.36, 45.39], [5.98, 2.85, 45.06], [2.98, 5.81, 45.19], [4.51, 1.35, 44.85], [4.53, 4.32, 44.77], [0.15, 11.82, 43.44], [2.88, 2.92, 43.44], [0.48, 2.58, 42.94], [2.55, 5.54, 42.94], [3.39, 0.14, 41.17], [5.65, 3.1, 41.17], [3.72, 2.23, 41.17], [5.32, 5.19, 41.17], [2.55, 5.55, 39.4], [0.48, 2.58, 39.4], [2.88, 2.92, 38.91], [0.15, 11.81, 38.91], [4.54, 4.33, 37.47], [4.48, 1.38, 37.48], [3.01, 5.79, 37.21], [0.01, 2.83, 37.21], [1.47, 4.34, 36.95], [1.54, 1.37, 36.95], [3.16, 2.94, 35.52], [5.88, 11.8, 35.52], [3.49, 5.54, 35.02], [5.55, 2.58, 35.02], [0.39, 3.1, 33.25], [2.65, 0.14, 33.25], [0.72, 5.19, 33.25], [2.32, 2.23, 33.25], [5.55, 2.59, 31.48], [3.49, 5.54, 31.48], [5.86, 11.71, 30.99], [3.16, 2.85, 31.0], [1.54, 1.33, 29.82], [1.64, 4.17, 29.4], [0.07, 2.79, 29.46], [3.08, 5.76, 29.33], [4.58, 1.38, 28.88], [4.73, 4.31, 28.96], [5.91, 11.56, 27.49], [3.06, 3.19, 27.45], [2.18, 0.54, 27.15], [2.72, 5.78, 27.27], [2.74, 11.43, 25.43], [0.86, 10.7, 24.72]], "relaxed_positions_A": [[4.56, 7.34, 6.59], [1.44, 10.41, 6.67], [3.4, 6.43, 8.62], [2.59, 11.36, 8.69], [5.97, 8.82, 8.09], [1.43, 1.6, 9.69], [4.59, 4.35, 9.72], [4.51, 10.21, 9.92], [1.48, 7.56, 9.93], [6.0, 0.03, 11.33], [0.01, 5.9, 11.32], [3.02, 2.97, 11.33], [4.44, 7.49, 12.73], [1.59, 10.27, 12.75], [1.41, 4.35, 12.89], [4.57, 1.57, 12.91], [3.0, 5.92, 14.32], [3.0, 0.0, 14.32], [0.0, 8.88, 14.32], [1.43, 1.57, 15.74], [4.59, 4.35, 15.76], [4.42, 10.27, 15.89], [1.57, 7.49, 15.91], [0.0, 0.0, 17.33], [0.0, 5.92, 17.33], [3.0, 2.96, 17.33], [4.44, 7.49, 18.74], [1.59, 10.27, 18.76], [1.41, 4.35, 18.9], [4.57, 1.57, 18.92], [2.98, 5.96, 20.34], [3.05, 11.79, 20.31], [0.04, 8.83, 20.34], [1.48, 1.52, 21.64], [4.62, 4.52, 21.79], [4.45, 10.22, 21.92], [1.59, 7.51, 21.99], [0.15, 11.77, 23.24], [6.02, 5.99, 23.53], [3.01, 3.01, 23.17], [1.34, 4.1, 24.77], [4.58, 1.57, 24.7], [0.33, 8.8, 49.07], [2.2, 8.87, 49.4], [5.37, 8.53, 47.38], [3.4, 11.45, 47.19], [5.68, 5.93, 46.73], [2.99, 9.03, 47.01], [1.41, 7.37, 45.38], [1.3, 10.31, 45.39], [5.89, 8.81, 45.05], [2.89, 11.77, 45.18], [4.42, 7.31, 44.84], [4.44, 10.28, 44.76], [0.06, 5.94, 43.43], [2.79, 8.87, 43.43], [0.39, 8.53, 42.93], [2.46, 11.5, 42.94], [3.3, 6.09, 41.17], [5.56, 9.06, 41.17], [3.63, 8.18, 41.17], [5.23, 11.15, 41.17], [2.46, 11.51, 39.39], [0.39, 8.54, 39.4], [2.79, 8.87, 38.9], [0.06, 5.93, 38.9], [4.45, 10.28, 37.47], [4.39, 7.33, 37.47], [2.92, 11.75, 37.2], [-0.08, 8.79, 37.21], [1.38, 10.29, 36.95], [1.45, 7.33, 36.94], [3.07, 8.89, 35.51], [5.79, 5.92, 35.51], [3.4, 11.49, 35.01], [5.46, 8.54, 35.02], [0.3, 9.05, 33.25], [2.56, 6.1, 33.25], [0.63, 11.14, 33.25], [2.23, 8.19, 33.25], [5.46, 8.55, 31.47], [3.4, 11.5, 31.48], [5.84, 5.97, 30.93], [3.08, 8.95, 30.99], [1.61, 7.44, 29.69], [1.22, 10.48, 29.55], [-0.0, 8.79, 29.34], [2.88, 11.76, 29.23], [4.65, 7.19, 29.05], [4.29, 10.15, 29.02], [0.17, 6.07, 27.36], [2.99, 8.42, 27.48], [0.53, 8.76, 27.13], [4.09, 9.89, 25.8], [5.83, 8.97, 25.21], [5.5, 7.0, 24.8], [0.33, 2.88, 49.07], [2.2, 2.95, 49.4], [5.37, 2.61, 47.38], [3.4, 5.53, 47.19], [5.68, 11.85, 46.73], [2.99, 3.11, 47.01], [1.41, 1.45, 45.38], [1.3, 4.4, 45.39], [5.89, 2.89, 45.05], [2.89, 5.85, 45.18], [4.42, 1.39, 44.84], [4.44, 4.36, 44.76], [0.06, 11.85, 43.43], [2.79, 2.96, 43.43], [0.39, 2.62, 42.93], [2.46, 5.58, 42.94], [3.3, 0.18, 41.17], [5.56, 3.14, 41.17], [3.63, 2.27, 41.17], [5.23, 5.23, 41.17], [2.46, 5.59, 39.39], [0.39, 2.62, 39.4], [2.79, 2.96, 38.9], [0.06, 11.85, 38.9], [4.45, 4.37, 37.47], [4.39, 1.41, 37.47], [2.92, 5.83, 37.2], [-0.08, 2.87, 37.21], [1.38, 4.38, 36.95], [1.45, 1.41, 36.94], [3.07, 2.98, 35.51], [5.79, 11.83, 35.51], [3.4, 5.57, 35.01], [5.46, 2.62, 35.02], [0.3, 3.13, 33.25], [2.56, 0.18, 33.25], [0.63, 5.23, 33.25], [2.23, 2.27, 33.25], [5.46, 2.63, 31.47], [3.4, 5.58, 31.48], [5.77, 11.84, 30.99], [3.07, 3.08, 31.06], [1.68, 1.62, 29.63], [1.34, 4.4, 29.37], [-0.04, 2.84, 29.43], [2.98, 5.83, 29.25], [4.64, 1.26, 28.84], [4.41, 4.19, 29.01], [5.86, 11.38, 27.46], [2.89, 2.86, 27.63], [2.19, 0.33, 27.15], [2.57, 6.03, 27.23], [2.77, 11.38, 25.35], [0.94, 10.65, 24.6]], "largest_force_eV_per_A": 0.036}, "notes_on_the_results": {"warnings": ["ZnAl₂Te₄'s bare levels, and so the dipole, are those of its partly filled plane, and may be far from a real surface's. So may the line-up, where the crystals hardly bond.", "The slab of Sr₂In₂O₅ carries a field, by which its levels are put 0.55 eV lower at the interface than in its middle. The values are less sure for that.", "Alone, the slab of Sr₂In₂O₅ has states deep in its gap, as a face that isn't fully reconstructed does. Its bare levels, the dipole and the work may therefore be far from a real surface's, and so may the line-up where the crystals hardly bond.", "The joined cell has rearranged, moving an atom of O in Sr₂In₂O₅ by 4.8 Å, and another search could end elsewhere.", "Alone, the slab of Sr₂In₂O₅ has rearranged, moving an atom of In by 5.1 Å. Its bare levels are that slab's, and the work is measured against it."]}, "run_times": ["structure search with the learned potential PET-MAD and D3 (150 atoms): 507 s on 16 vCPUs (AMD EPYC).", "r²SCAN+rVV10 potentials and edges of a bulk crystal in our DFT code, 2 runs (7 to 18 atoms): 11 to 13 s each on 16 vCPUs (AMD EPYC, Intel Xeon).", "HSE06 band edges of a bulk crystal in our DFT code (7 atoms): 9 s on 16 vCPUs (AMD EPYC).", "HSE06 band edges of a bulk crystal in our DFT code (18 atoms): 15 s on 60 vCPUs (AMD EPYC).", "r²SCAN+rVV10 relaxation of a slab in our DFT code, 3 runs (42 to 150 atoms): 73 to 1,014 s each on 16 vCPUs (AMD EPYC, Intel Xeon).", "r²SCAN+rVV10 single point of a slab in our DFT code, 3 runs (42 to 150 atoms): 20 to 294 s each on 16 vCPUs (AMD EPYC, Intel Xeon)."]}